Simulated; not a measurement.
{"formula": "CsLiHgS2", "space_group": "Cmme", "property": "Bader charges", "method": {"name": "r²SCAN+rVV10, with Bader's analysis of the density", "program": "our DFT code", "known_error": "In our tests on over 100 crystals, our DFT code's and VASP's mean charges of an element differed by 0.01 e in the median, and by about 0.3 e at most, in perchlorates, where our DFT code's match a calculation with all the electrons."}, "notes": ["A Bader charge is not an oxidation state: in a salt it's usually smaller, and in an alloy it also counts how the atoms share the space.", "Our own script averages the atoms' charges, and gives any maximum of the density on a bond between two like atoms of a non-metal or metalloid to those atoms.", "The values leave out spin–orbit coupling.", "The remaining notes are on the crystal's structure and ground state.", "The gap in r²SCAN+rVV10 is typically 20 to 30% too narrow, by our tests.", "With spin–orbit coupling a gap in r²SCAN+rVV10 is usually too narrow, so it needn't be nearer the real one than the gap without."], "caution": "The crystal's structure or ground state is in some doubt; see the notes after the results.", "structure": {"cell": {"a": 6.146, "b": 14.265, "c": 6.137}, "sites": [["Cs", "4g", 0, 0.25, 0.26], ["Li", "4a", 0.25, 0, 0], ["Hg", "4d", 0, 0, 0.5], ["S", "8m", 0, 0.1057, 0.7886]], "relaxed_in": "r²SCAN+rVV10", "starting_structure": "a guess, made by putting other elements into another crystal's structure, and relaxing or resizing it with learned potentials"}, "values": {"mean_charges_e": {"Cs": 0.82, "Li": 0.88, "Hg": 0.38, "S": -1.04}, "mean_basin_volumes_Å3": {"Cs": 36.9, "Li": 3.7, "Hg": 25.3, "S": 34.3}}, "ground_state": {"method": "r²SCAN+rVV10", "program": "our DFT code", "energy_above_hull_meV_per_atom": 0, "magnetic_order": "none"}, "notes_on_the_results": {"notes": ["The remaining notes are on the crystal's structure and ground state.", "Learned potentials relaxed some other structures of this formula and put them higher, and DFT didn't calculate them, so one may still be lower."]}, "run_times": {"this_property": ["Our DFT code, r²SCAN+rVV10 single point with Bader charges (10 atoms, 144 k-points): 35 s on 4 vCPUs (Intel Xeon)."]}}